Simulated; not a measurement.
{"series": "Nb at the grain boundaries of Ir (fcc)", "what_changes": "the boundary", "about": "These values are gathered from the members' own records, and the series may have further members that aren't given here. A pair of members is compared in the methods that have both. The methods disagree on it if two put it in opposite orders, each by more than any stated margin, and it's otherwise too close to tell if one is within that margin. Signs are counted likewise. A percentage is null where the mean size is within the margin. Agreement between methods doesn't show that they're right.", "quantities": [{"quantity": "segregation energy, in eV: the guest's lowest form at the boundary less its lowest in the bulk, so negative where it's bound", "methods_and_checks": ["r²SCAN relaxations, from a learned potential's search, with the other methods as single points on those structures, scaled to their own lattices. They're at 0 K, with one guest in a small periodic cell. In our tests on 14 cases in metals, twice the area moved the lowest segregation energy by 0.04 eV on average (6% of the mean size, and at most 0.20 eV), and the change in the work of separation by 0.05 eV on average (5% of the mean size, and at most 0.39 eV). Harder searches on other potentials found a form over 0.05 eV lower, in the bulk or at the boundary, in none of 40 random cases, and on the faces in 1 of 40. This sort missed its lab check, of segregation energies in metals. Differences between guests' enthalpies in one metal were off by 0.43 eV, or 139% of their measured size. The median of three of our higher-energy boundaries stood for a polycrystal. Ours is the lowest site's energy at 0 K, while a measurement is made hot, and averages over many sites."], "members": [{"member": "Σ11 (113)[1-10] symmetric tilt boundary", "r²SCAN": -0.09, "PBEsol": -0.12, "RPBE": -0.09}, {"member": "Σ3 (112)[1-10] symmetric tilt boundary", "r²SCAN": -0.1, "PBEsol": -0.1, "RPBE": -0.09}, {"member": "Σ5 (210)[001] symmetric tilt boundary", "r²SCAN": -0.2, "PBEsol": -0.27, "RPBE": -0.19}, {"member": "Σ5 (310)[001] symmetric tilt boundary", "note": "In PBEsol, at the boundary, there's no value. Another form or spin state lies over 0.05 eV below r²SCAN's lowest there, in that method.", "r²SCAN": -0.34, "RPBE": -0.3}], "agreement": {"margin": 0.05, "all methods": {"on_each_member's_sign": {"agree": 4, "disagree": 0}, "on_each_pair's_order": {"agree": 5, "disagree": 0, "too_close_to_tell": 1}}, "RPBE against r²SCAN": {"on_each_member's_sign": {"agree": 4, "disagree": 0}, "on_each_pair's_order": {"agree": 5, "disagree": 0, "too_close_to_tell": 1}, "mean_difference": 0.015, "mean_absolute_difference_as_percent_of_the_mean_size": 8.2, "mean_absolute_difference_in_changes_between_members_as_percent_of_their_mean_size": 14.1}, "PBEsol against r²SCAN": {"on_each_member's_sign": {"agree": 3, "disagree": 0}, "on_each_pair's_order": {"agree": 2, "disagree": 0, "too_close_to_tell": 1}, "mean_difference": -0.0333, "mean_absolute_difference_as_percent_of_the_mean_size": 25.6, "mean_absolute_difference_in_changes_between_members_as_percent_of_their_mean_size": 63.6}}}, {"quantity": "change in the ideal work of separation, in eV for each guest, when the boundary is parted into two free faces, with the guest in its lowest form on or just under either face", "methods_and_checks": ["r²SCAN relaxations, from a learned potential's search, with the other methods as single points on those structures, scaled to their own lattices. They're at 0 K, with one guest in a small periodic cell. In our tests on 14 cases in metals, twice the area moved the lowest segregation energy by 0.04 eV on average (6% of the mean size, and at most 0.20 eV), and the change in the work of separation by 0.05 eV on average (5% of the mean size, and at most 0.39 eV). Harder searches on other potentials found a form over 0.05 eV lower, in the bulk or at the boundary, in none of 40 random cases, and on the faces in 1 of 40. This sort passed its lab check, of the sign of a guest's effect on cohesion in metals. Most of those measurements are loose, and the size of the change is unchecked."], "members": [{"member": "Σ11 (113)[1-10] symmetric tilt boundary", "r²SCAN": 0.07, "PBEsol": 0.08, "RPBE": 0.06}, {"member": "Σ3 (112)[1-10] symmetric tilt boundary", "r²SCAN": -0.13, "PBEsol": -0.12, "RPBE": -0.12}, {"member": "Σ5 (210)[001] symmetric tilt boundary", "note": "So its faces are metastable, and the value of a guest that disturbs them is unsure by up to about 0.5 eV.", "r²SCAN": -0.1, "PBEsol": -0.02, "RPBE": -0.09}, {"member": "Σ5 (310)[001] symmetric tilt boundary", "note": "In PBEsol, at the boundary, there's no value. Another form or spin state lies over 0.05 eV below r²SCAN's lowest there, in that method.", "r²SCAN": 0.04, "RPBE": 0.03}], "agreement": {"margin": 0.05, "all methods": {"on_each_member's_sign": {"agree": 2, "disagree": 0, "too_close_to_tell": 2}, "on_each_pair's_order": {"agree": 4, "disagree": 0, "too_close_to_tell": 2}}, "RPBE against r²SCAN": {"on_each_member's_sign": {"agree": 3, "disagree": 0, "too_close_to_tell": 1}, "on_each_pair's_order": {"agree": 4, "disagree": 0, "too_close_to_tell": 2}, "mean_difference": 0.0, "mean_absolute_difference_as_percent_of_the_mean_size": 11.8, "mean_absolute_difference_in_changes_between_members_as_percent_of_their_mean_size": 10.8}, "PBEsol against r²SCAN": {"on_each_member's_sign": {"agree": 2, "disagree": 0, "too_close_to_tell": 1}, "on_each_pair's_order": {"agree": 2, "disagree": 0, "too_close_to_tell": 1}, "mean_difference": 0.0333, "mean_absolute_difference_as_percent_of_the_mean_size": 33.3, "mean_absolute_difference_in_changes_between_members_as_percent_of_their_mean_size": 35.0}}}]}